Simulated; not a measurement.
{"material": "Fm-3m Ca(100) on C2/c Y₂SiO₅(11-1)", "family": "metals on semiconductors and insulators", "design": {"substrate": "Y2SiO5", "film": "Ca", "fit": 1}, "method": "One abrupt interface between two stoichiometric slabs in vacuum, at 0 K, with the film strained to the substrate. Indices are on the axes of each space group's standard setting. Each crystal was relaxed beforehand in r²SCAN+rVV10 in VASP. The learned potential PET-MAD ranked its faces and endings, and with D3 chose the arrangement, and but for magnetic metals and some other magnets set the film's thinning and inner displacements and each slab's far face, which DFT holds as they are. r²SCAN+rVV10 in our DFT code (PAW, 480 eV, dipole correction) relaxed up to 6 Å on each side of the interface, and the same atoms of each slab alone, for up to three pairs of endings. The values are those of the pair with the highest work of separation less the cost of its two cuts, which is the potential's less what the bare slabs gain in DFT. Band edges are those of the unstrained bulk crystals in HSE06, plus any spin–orbit shift from r²SCAN in VASP, lined up by the atoms' potentials in each slab's middle, and followed to the interface along any field there.", "check_against_measurements": {"summary": "The barriers were compared with published measurements on 249 pairs, whatever face was measured and with a pair's two barriers related by its measured gap, and were 0.45 eV off for electrons and 0.53 for holes (root mean square), with the largest misses on wide gaps. Their differences between two substrates under one metal beat predicting none, though for electrons only narrowly without the gaps of over 5 eV, but those between two metals on one substrate didn't: they were 0.44 eV off against 0.38, though 70% of those measured at 0.2 eV or more had the right sign. The works were compared with those of 62 pairs, mostly from liquid drops on ceramics or glass and then raised by 28% (the median by which the solid metals' calculated surface energies exceed their liquids' measured surface tensions), and were 0.76 J/m² too high on average, most of all on nitrides, SiC and diamond, and their differences were worse than predicting none (1.04 against 0.54 J/m²). The dipole is unchecked. Where two metals' barriers were calculated to differ by 0.65 eV or more, the measured difference was typically a third of that, so a ranking of metals is the calculation's, and may not hold in real contacts. The 25 electron barriers that were calculated at 0.6 eV or less, with 1.5 eV or more for holes, were 0.5 eV too low on average. About a fifth of the library was added after this comparison: most of its magnets, ordered alloys and semimetals, every crystal of over 24 atoms, and those with Pr, Nd or a noble gas. Eleven electron barriers with those metals, seven of them Cr's, were then 0.77 eV off, or 0.43 without Cr on BN, which was 2.2 eV too low. Three more were stopped unfinished.", "properties": {"electron barrier": {"bar": "missed, with an error in a change of substrate of 0.63 eV, against a bar of 0.40 and 1.31 for predicting no change", "least_change_taken_as_resolved": "0.65 eV"}, "hole barrier": {"bar": "missed, with an error in a change of substrate of 0.80 eV, against a bar of 0.40 and 1.71 for predicting no change", "least_change_taken_as_resolved": "0.8 eV"}}, "failed": {"a barrier's change between two metals on one substrate": "an error of 0.44 eV, against a bar of 0.40 and 0.38 for predicting no change", "work of separation": "an error in a change of 1.04 J/m², against a bar of 0.45 and 0.54 for predicting no change"}}, "known_limit": "Against measurements of liquid metals on crystals with a gap, this method's works of separation did worse than predicting no change. They are those of ideal, clean faces, and can be many times the measured ones, above all on diamond, SiC and nitrides. Our DFT code often warns that a k-mesh, which is shifted off Γ, lacks the crystal's symmetry. For 107 bulk crystals with that warning, the HSE06 gaps were within 0.1 eV of VASP's. Its effect on the slabs is untested.", "warnings": ["Only those faces of Y₂SiO₅ that have small cells were tried, so it may have one of lower energy.", "Nothing tests how far the two crystals would react in time, or whether this interface could be grown. Other faces, endings or oxygen contents can give very different values."], "caution": "Some of these results are doubtful; see the notes after them.", "substrate": {"formula": "Y2SiO5", "space_group": "C2/c", "lattice_lengths_A": [14.412, 6.704, 10.377], "face": "(11-1)", "cells_in_the_ending": 1, "outer_planes_before_relaxing": "YO₂, YSiO₃ at 0.9 Å, Y₂O at 1.6 Å, O₂ at 2.1 Å (the cut goes through a plane of YO₃, and leaves it partly filled, with YO₂)", "on_the_relaxed_bare_face": "each element's outermost atom lies at a depth of 0.0 Å for O, 0.3 Å for Y and 1.0 Å for Si", "hse06_gap_eV": 6.56, "r2scan_rvv10_gap_without_spin_orbit_coupling_eV": 5.42, "spin_orbit_coupling_included": true, "bare_ionisation_energy_eV": 6.91, "bare_electron_affinity_eV": 0.35}, "film": {"formula": "Ca", "space_group": "Fm-3m", "lattice_lengths_A": [5.555, 5.555, 5.555], "face": "(100)", "cells_in_the_ending": 1, "outer_planes_before_relaxing": "Ca, Ca at 2.8 Å", "note": "The lattice lengths are the unstrained crystal's, and the bare levels the strained film's.", "bare_work_function_eV": 2.83}, "fit": "10 cells of Ca(100) on 2 of Y₂SiO₅(11-1), with [011] along [1-10], in 151.7 Å² and 306 atoms; the film is strained by +1.2% and −2.9% in the plane and +0.9% along its normal", "values": {"electron_barrier_eV": 1.17, "hole_barrier_eV": 5.39, "work_of_separation_J_per_m2": 1.13, "shortest_distance_across_A": 2.16, "interface_dipole_eV": 1.32}, "standard_errors": {}, "definitions": {"electron_barrier_eV": "The substrate's conduction edge less the Fermi level.", "hole_barrier_eV": "The Fermi level less the substrate's valence edge.", "work_of_separation_J_per_m2": "The energy to part the interface into two relaxed slabs, with the film still strained.", "shortest_distance_across_A": "The shortest distance between an atom of the substrate and one of the film.", "interface_dipole_eV": "How far joining raises the film's levels against the substrate's, from where a common vacuum level puts them."}, "search": ["the learned potential PET-MAD, with D3's dispersion, relaxed 32 placings, and has a work of separation of 1.21 J/m² for this one", "Y₂SiO₅ ends, before relaxing and in one cell of its face, in YO₂, YSiO₃ at 0.9 Å, Y₂O at 1.6 Å, O₂ at 2.1 Å (the cut goes through a plane of YO₃, and leaves it partly filled, with YO₂)"], "other_endings": [], "bonding": "shortest distance across 2.16 Å (Ca–O, the film's atom first); contacts within 1.17 times their covalent radii and 0.7 Å of both atoms' shortest: Ca–O 8.6 per nm² at 2.16–2.74 Å, Ca–Y 1.3 per nm² at 3.66–4.03 Å", "structure": {"cell_A": [[7.948, 0.0, 0.0], [-0.209, 19.09, 0.0], [0.0, 0.0, 48.0]], "symbols": "O O Y O O Y O Si O Y Y O O O Si O O Si O O O Y Y O Si O Y O O Y O O O O Y O O Y O Si O Y Y O O O Si O O Si O O O Y Y O Si O Y O O Y O O O O Y O O Y O Si O Y Y O O O Si O O Si O O O Y Y O Si O Y O O Y O O O O Y O O Y O Si O Y Y O O O Si O O Si O O O Y Y O Si O Y O O Y O O O O Y O O Y O Si O Y Y O O O Si O O Si O O O Y Y O Si O Y O O Y O O O O Y O O Y O Si O Y Y O O O Si O O Si O O O Y Y O Si O Y O O Y O O O O Y O O Y O Si O Y Y O O O Si O O Si O O O Y Y O Si O Y O O Y O O O O Y O O Y O Si O Y Y O O O Si O O Si O O O Y Y O Si O Y O O Y O O Ca Ca Ca Ca Ca Ca Ca Ca Ca Ca Ca Ca Ca Ca Ca Ca Ca Ca Ca Ca Ca Ca Ca Ca Ca Ca Ca Ca Ca Ca Ca Ca Ca Ca Ca Ca Ca Ca Ca Ca Ca Ca Ca Ca Ca Ca Ca Ca Ca Ca", "substrate_atoms": 256, "positions_from_the_learned_potential_A": [[3.55, 8.67, 6.72], [0.92, 3.66, 6.89], [4.08, 6.62, 7.04], [0.16, 1.09, 7.82], [2.62, 1.52, 7.49], [1.41, 8.83, 7.58], [5.45, 4.92, 7.51], [1.23, 2.33, 7.74], [2.19, 6.56, 7.92], [4.39, 0.55, 8.3], [0.46, 5.21, 8.35], [7.53, 7.51, 8.35], [4.87, 7.45, 8.87], [5.33, 2.5, 8.86], [5.3, 4.13, 8.92], [1.17, 2.96, 9.28], [2.55, 8.98, 9.42], [6.35, 7.93, 9.4], [6.09, 9.52, 9.63], [6.7, 4.43, 9.77], [4.0, 4.66, 9.76], [3.17, 6.75, 10.28], [7.22, 1.97, 10.18], [1.36, 5.56, 10.44], [2.29, 0.06, 10.9], [6.56, 7.28, 10.88], [2.39, 3.55, 11.02], [0.72, 0.31, 11.07], [3.17, 1.41, 11.07], [7.48, 5.4, 11.69], [2.82, 8.43, 11.83], [0.4, 3.33, 11.95], [6.28, 1.48, 12.19], [3.73, 5.92, 12.35], [7.01, 8.9, 12.43], [3.51, 3.38, 13.03], [5.94, 4.47, 13.04], [4.28, 1.24, 13.06], [0.18, 7.06, 13.14], [4.36, 4.74, 13.28], [5.17, 8.8, 13.64], [7.34, 2.8, 13.83], [3.34, 7.6, 13.89], [2.6, 0.2, 14.2], [7.85, 0.33, 14.36], [0.32, 4.82, 14.55], [0.21, 6.44, 14.65], [4.05, 5.29, 14.79], [5.45, 1.88, 14.91], [1.34, 0.72, 15.05], [1.23, 2.35, 15.16], [1.64, 6.84, 15.35], [6.89, 6.97, 15.51], [6.05, 9.11, 15.82], [2.15, 4.36, 15.87], [4.22, 7.9, 16.06], [5.13, 2.43, 16.43], [1.37, 0.11, 16.56], [5.22, 5.93, 16.64], [3.56, 2.69, 16.67], [5.99, 3.79, 16.67], [2.38, 7.8, 17.28], [5.77, 1.24, 17.35], [3.21, 5.69, 17.52], [1.16, 3.86, 17.78], [6.56, 8.31, 17.94], [2.0, 1.74, 18.02], [6.33, 5.76, 18.63], [0.82, 6.86, 18.63], [7.1, 3.62, 18.65], [3.01, 9.44, 18.74], [7.19, 7.12, 18.87], [0.16, 1.64, 19.23], [2.22, 5.19, 19.42], [6.28, 0.44, 19.48], [5.43, 2.58, 19.79], [2.73, 2.71, 19.95], [3.15, 7.2, 20.14], [3.04, 8.83, 20.24], [6.87, 7.67, 20.38], [0.33, 4.26, 20.5], [4.17, 3.11, 20.64], [4.06, 4.73, 20.75], [4.47, 9.22, 20.94], [1.77, 9.35, 21.1], [1.03, 1.95, 21.41], [4.98, 6.75, 21.46], [7.15, 0.74, 21.66], [0.01, 4.81, 22.02], [4.19, 2.49, 22.15], [0.1, 8.31, 22.23], [6.39, 5.07, 22.26], [0.87, 6.17, 22.26], [5.31, 0.65, 22.87], [0.65, 3.63, 22.95], [6.04, 8.07, 23.11], [3.95, 6.21, 23.4], [1.53, 1.11, 23.51], [4.82, 4.13, 23.56], [1.21, 8.1, 24.25], [3.65, 9.23, 24.27], [1.94, 5.98, 24.26], [5.93, 2.26, 24.35], [2.07, 9.47, 24.47], [2.97, 3.95, 24.91], [5.08, 7.53, 25.02], [1.09, 2.81, 24.98], [0.34, 4.91, 25.62], [5.61, 5.13, 25.47], [5.95, 19.08, 25.73], [6.01, 1.61, 25.84], [1.99, 0.66, 25.94], [3.15, 6.55, 26.09], [6.95, 5.43, 26.41], [6.84, 7.06, 26.51], [7.49, 2.01, 26.44], [4.8, 2.2, 26.75], [3.94, 4.37, 26.87], [7.82, 9.06, 27.08], [2.19, 3.25, 27.87], [2.88, 7.16, 27.59], [6.64, 4.59, 27.8], [3.14, 1.19, 27.86], [1.35, 7.54, 27.95], [3.83, 8.46, 27.77], [0.11, 2.59, 28.46], [3.53, 5.96, 28.54], [1.06, 0.66, 28.41], [3.44, 18.22, 6.72], [0.82, 13.21, 6.89], [3.98, 16.17, 7.04], [0.05, 10.64, 7.82], [2.51, 11.06, 7.49], [1.3, 18.37, 7.58], [5.35, 14.47, 7.51], [1.13, 11.87, 7.74], [2.09, 16.1, 7.92], [4.29, 10.09, 8.3], [0.36, 14.76, 8.35], [7.43, 17.05, 8.35], [4.77, 16.99, 8.87], [5.22, 12.05, 8.86], [5.2, 13.68, 8.92], [1.07, 12.5, 9.28], [2.44, 18.53, 9.42], [6.25, 17.47, 9.4], [5.99, 19.07, 9.63], [6.6, 13.97, 9.77], [3.89, 14.2, 9.76], [3.07, 16.29, 10.28], [7.12, 11.52, 10.18], [1.25, 15.1, 10.44], [2.18, 9.6, 10.9], [6.45, 16.83, 10.88], [2.28, 13.1, 11.02], [0.61, 9.86, 11.07], [3.07, 10.95, 11.07], [7.38, 14.94, 11.69], [2.72, 17.97, 11.83], [0.3, 12.87, 11.95], [6.18, 11.02, 12.19], [3.62, 15.47, 12.35], [6.91, 18.45, 12.43], [3.4, 12.92, 13.03], [5.83, 14.02, 13.04], [4.17, 10.78, 13.06], [0.08, 16.6, 13.14], [4.26, 14.28, 13.28], [5.07, 18.35, 13.64], [7.24, 12.35, 13.83], [3.24, 17.14, 13.89], [2.5, 9.74, 14.2], [7.75, 9.87, 14.36], [0.22, 14.36, 14.55], [0.1, 15.99, 14.65], [3.94, 14.83, 14.79], [5.34, 11.42, 14.91], [1.24, 10.27, 15.05], [1.12, 11.89, 15.16], [1.54, 16.38, 15.35], [6.79, 16.51, 15.51], [5.94, 18.65, 15.82], [2.05, 13.9, 15.87], [4.11, 17.45, 16.06], [5.03, 11.97, 16.43], [1.26, 9.65, 16.56], [5.11, 15.47, 16.64], [3.45, 12.23, 16.67], [5.89, 13.33, 16.67], [2.28, 17.35, 17.28], [5.66, 10.79, 17.35], [3.11, 15.23, 17.52], [1.06, 13.41, 17.78], [6.45, 17.85, 17.94], [1.89, 11.29, 18.02], [6.23, 15.31, 18.63], [0.71, 16.4, 18.63], [7.0, 13.17, 18.65], [2.91, 18.99, 18.74], [7.09, 16.67, 18.87], [0.05, 11.19, 19.23], [2.12, 14.73, 19.42], [6.17, 9.98, 19.48], [5.33, 12.13, 19.79], [2.63, 12.26, 19.95], [3.04, 16.75, 20.14], [2.93, 18.37, 20.24], [6.77, 17.22, 20.38], [0.22, 13.81, 20.5], [4.06, 12.65, 20.64], [3.95, 14.28, 20.75], [4.37, 18.77, 20.94], [1.67, 18.9, 21.1], [0.93, 11.49, 21.41], [4.88, 16.29, 21.46], [7.05, 10.29, 21.66], [-0.09, 14.36, 22.02], [4.09, 12.04, 22.15], [-0.01, 17.86, 22.23], [6.28, 14.62, 22.26], [0.77, 15.72, 22.26], [5.21, 10.19, 22.87], [0.54, 13.17, 22.95], [5.94, 17.62, 23.11], [3.85, 15.8, 23.4], [1.44, 10.66, 23.56], [4.72, 13.68, 23.54], [1.04, 17.75, 24.43], [3.55, 18.73, 24.19], [1.87, 15.59, 24.29], [5.8, 11.83, 24.36], [2.01, 19.08, 24.45], [2.88, 13.62, 24.83], [5.0, 17.07, 25.0], [1.07, 12.34, 25.03], [0.24, 14.46, 25.55], [5.48, 14.67, 25.48], [5.99, 9.57, 25.76], [5.89, 11.19, 25.85], [1.72, 10.0, 26.0], [3.12, 16.28, 26.21], [6.87, 14.97, 26.34], [6.82, 16.59, 26.41], [7.36, 11.55, 26.48], [4.67, 11.77, 26.76], [3.77, 13.88, 26.85], [0.01, 18.45, 26.82], [2.0, 12.62, 27.26], [3.02, 16.8, 27.78], [6.65, 14.24, 27.78], [3.03, 10.55, 27.75], [1.47, 16.99, 28.26], [3.85, 18.17, 28.07], [0.14, 12.51, 28.34], [3.66, 15.46, 28.56], [1.01, 10.37, 28.76], [5.54, 15.26, 41.28], [7.55, 13.35, 38.57], [5.54, 15.27, 35.78], [7.6, 13.41, 32.86], [5.74, 15.11, 29.76], [5.58, 11.44, 41.28], [7.59, 9.54, 38.57], [5.58, 11.45, 35.78], [7.46, 9.46, 33.26], [5.64, 11.19, 30.65], [5.62, 7.62, 41.28], [7.63, 5.72, 38.57], [5.63, 7.63, 35.78], [7.76, 5.77, 33.04], [4.8, 7.89, 29.81], [5.67, 3.8, 41.28], [7.67, 1.9, 38.57], [5.67, 3.81, 35.78], [7.64, 2.0, 32.6], [6.14, 4.65, 30.06], [5.5, 19.08, 41.28], [7.51, 17.17, 38.57], [5.5, 19.08, 35.78], [7.36, 17.12, 32.99], [5.24, 18.82, 29.91], [1.57, 15.26, 41.28], [3.57, 13.35, 38.57], [1.57, 15.27, 35.78], [3.7, 13.42, 33.05], [1.89, 15.17, 30.11], [1.61, 11.44, 41.28], [3.62, 9.54, 38.57], [1.61, 11.45, 35.78], [3.57, 9.42, 33.17], [1.7, 11.17, 30.88], [1.65, 7.62, 41.28], [3.66, 5.72, 38.57], [1.65, 7.63, 35.78], [3.77, 5.77, 33.08], [0.84, 8.01, 30.13], [1.69, 3.8, 41.28], [3.7, 1.9, 38.57], [1.69, 3.81, 35.78], [3.7, 1.94, 32.52], [2.39, 4.49, 29.96], [1.53, 19.08, 41.28], [3.53, 17.17, 38.57], [1.53, 19.08, 35.78], [3.49, 17.21, 32.98], [1.06, 18.5, 30.21]], "relaxed_positions_A": [[3.55, 8.67, 6.72], [0.92, 3.66, 6.89], [4.08, 6.62, 7.04], [0.16, 1.09, 7.82], [2.62, 1.52, 7.49], [1.41, 8.83, 7.58], [5.45, 4.92, 7.51], [1.23, 2.33, 7.74], [2.19, 6.56, 7.92], [4.39, 0.55, 8.3], [0.46, 5.21, 8.35], [7.53, 7.51, 8.35], [4.87, 7.45, 8.87], [5.33, 2.5, 8.86], [5.3, 4.13, 8.92], [1.17, 2.96, 9.28], [2.55, 8.98, 9.42], [6.35, 7.93, 9.4], [6.09, 9.52, 9.63], [6.7, 4.43, 9.77], [4.0, 4.66, 9.76], [3.17, 6.75, 10.28], [7.22, 1.97, 10.18], [1.36, 5.56, 10.44], [2.29, 0.06, 10.9], [6.56, 7.28, 10.88], [2.39, 3.55, 11.02], [0.72, 0.31, 11.07], [3.17, 1.41, 11.07], [7.48, 5.4, 11.69], [2.82, 8.43, 11.83], [0.4, 3.33, 11.95], [6.28, 1.48, 12.19], [3.73, 5.92, 12.35], [7.01, 8.9, 12.43], [3.51, 3.38, 13.03], [5.94, 4.47, 13.04], [4.28, 1.24, 13.06], [0.18, 7.06, 13.14], [4.36, 4.74, 13.28], [5.17, 8.8, 13.64], [7.34, 2.8, 13.83], [3.34, 7.6, 13.89], [2.6, 0.2, 14.2], [7.85, 0.33, 14.36], [0.32, 4.82, 14.55], [0.21, 6.44, 14.65], [4.05, 5.29, 14.79], [5.45, 1.88, 14.91], [1.34, 0.72, 15.05], [1.23, 2.35, 15.16], [1.64, 6.84, 15.35], [6.89, 6.97, 15.51], [6.05, 9.11, 15.82], [2.15, 4.36, 15.87], [4.22, 7.9, 16.06], [5.13, 2.43, 16.43], [1.37, 0.11, 16.56], [5.22, 5.93, 16.64], [3.56, 2.69, 16.67], [5.99, 3.79, 16.67], [2.38, 7.8, 17.28], [5.77, 1.24, 17.35], [3.21, 5.69, 17.52], [1.16, 3.86, 17.78], [6.56, 8.31, 17.94], [2.0, 1.74, 18.02], [6.33, 5.76, 18.63], [0.82, 6.86, 18.63], [7.1, 3.62, 18.65], [3.01, 9.44, 18.74], [7.19, 7.12, 18.87], [0.16, 1.64, 19.23], [2.22, 5.19, 19.42], [6.28, 0.44, 19.48], [5.43, 2.58, 19.79], [2.73, 2.71, 19.95], [3.15, 7.2, 20.14], [3.04, 8.83, 20.24], [6.87, 7.67, 20.38], [0.33, 4.26, 20.5], [4.17, 3.11, 20.64], [4.06, 4.73, 20.75], [4.47, 9.22, 20.94], [1.77, 9.35, 21.1], [1.03, 1.95, 21.41], [4.98, 6.75, 21.46], [7.15, 0.74, 21.66], [0.01, 4.81, 22.02], [4.19, 2.49, 22.15], [0.1, 8.31, 22.23], [6.39, 5.07, 22.26], [0.87, 6.17, 22.26], [5.31, 0.65, 22.87], [0.65, 3.63, 22.95], [6.04, 8.07, 23.11], [3.96, 6.23, 23.37], [1.55, 1.14, 23.52], [4.83, 4.13, 23.6], [1.17, 8.13, 24.26], [3.62, 9.2, 24.18], [1.94, 5.98, 24.27], [5.96, 2.27, 24.3], [2.06, 9.48, 24.46], [2.98, 4.02, 24.82], [5.04, 7.53, 25.01], [1.14, 2.81, 25.07], [0.3, 4.93, 25.55], [5.55, 5.11, 25.51], [5.93, 19.09, 25.7], [6.01, 1.63, 25.8], [1.92, 0.5, 25.95], [3.11, 6.61, 26.09], [6.94, 5.43, 26.38], [6.84, 7.07, 26.4], [7.45, 2.02, 26.46], [4.74, 2.22, 26.63], [3.84, 4.35, 26.89], [7.81, 9.02, 26.88], [2.04, 3.11, 27.27], [2.85, 7.2, 27.61], [6.72, 4.65, 27.81], [3.13, 1.16, 27.76], [1.34, 7.68, 27.91], [3.86, 8.46, 27.82], [0.19, 2.74, 28.42], [3.36, 5.93, 28.53], [1.07, 0.77, 28.48], [3.44, 18.22, 6.72], [0.82, 13.21, 6.89], [3.98, 16.17, 7.04], [0.05, 10.64, 7.82], [2.51, 11.06, 7.49], [1.3, 18.37, 7.58], [5.35, 14.47, 7.51], [1.13, 11.87, 7.74], [2.09, 16.1, 7.92], [4.29, 10.09, 8.3], [0.36, 14.76, 8.35], [7.43, 17.05, 8.35], [4.77, 16.99, 8.87], [5.22, 12.05, 8.86], [5.2, 13.68, 8.92], [1.07, 12.5, 9.28], [2.44, 18.53, 9.42], [6.25, 17.47, 9.4], [5.99, 19.07, 9.63], [6.6, 13.97, 9.77], [3.89, 14.2, 9.76], [3.07, 16.29, 10.28], [7.12, 11.52, 10.18], [1.25, 15.1, 10.44], [2.18, 9.6, 10.9], [6.45, 16.83, 10.88], [2.28, 13.1, 11.02], [0.61, 9.86, 11.07], [3.07, 10.95, 11.07], [7.38, 14.94, 11.69], [2.72, 17.97, 11.83], [0.3, 12.87, 11.95], [6.18, 11.02, 12.19], [3.62, 15.47, 12.35], [6.91, 18.45, 12.43], [3.4, 12.92, 13.03], [5.83, 14.02, 13.04], [4.17, 10.78, 13.06], [0.08, 16.6, 13.14], [4.26, 14.28, 13.28], [5.07, 18.35, 13.64], [7.24, 12.35, 13.83], [3.24, 17.14, 13.89], [2.5, 9.74, 14.2], [7.75, 9.87, 14.36], [0.22, 14.36, 14.55], [0.1, 15.99, 14.65], [3.94, 14.83, 14.79], [5.34, 11.42, 14.91], [1.24, 10.27, 15.05], [1.12, 11.89, 15.16], [1.54, 16.38, 15.35], [6.79, 16.51, 15.51], [5.94, 18.65, 15.82], [2.05, 13.9, 15.87], [4.11, 17.45, 16.06], [5.03, 11.97, 16.43], [1.26, 9.65, 16.56], [5.11, 15.47, 16.64], [3.45, 12.23, 16.67], [5.89, 13.33, 16.67], [2.28, 17.35, 17.28], [5.66, 10.79, 17.35], [3.11, 15.23, 17.52], [1.06, 13.41, 17.78], [6.45, 17.85, 17.94], [1.89, 11.29, 18.02], [6.23, 15.31, 18.63], [0.71, 16.4, 18.63], [7.0, 13.17, 18.65], [2.91, 18.99, 18.74], [7.09, 16.67, 18.87], [0.05, 11.19, 19.23], [2.12, 14.73, 19.42], [6.17, 9.98, 19.48], [5.33, 12.13, 19.79], [2.63, 12.26, 19.95], [3.04, 16.75, 20.14], [2.93, 18.37, 20.24], [6.77, 17.22, 20.38], [0.22, 13.81, 20.5], [4.06, 12.65, 20.64], [3.95, 14.28, 20.75], [4.37, 18.77, 20.94], [1.67, 18.9, 21.1], [0.93, 11.49, 21.41], [4.88, 16.29, 21.46], [7.05, 10.29, 21.66], [-0.09, 14.36, 22.02], [4.09, 12.04, 22.15], [-0.01, 17.86, 22.23], [6.28, 14.62, 22.26], [0.77, 15.72, 22.26], [5.21, 10.19, 22.87], [0.54, 13.17, 22.95], [5.94, 17.62, 23.11], [3.86, 15.8, 23.37], [1.42, 10.65, 23.53], [4.72, 13.69, 23.6], [1.08, 17.7, 24.25], [3.55, 18.75, 24.18], [1.87, 15.57, 24.3], [5.85, 11.84, 24.3], [1.99, 19.05, 24.43], [2.88, 13.61, 24.82], [4.99, 17.09, 25.02], [1.07, 12.35, 25.05], [0.22, 14.46, 25.5], [5.46, 14.67, 25.51], [5.94, 9.57, 25.63], [5.88, 11.19, 25.79], [1.79, 10.03, 25.98], [3.08, 16.3, 26.16], [6.87, 14.97, 26.33], [6.84, 16.6, 26.36], [7.35, 11.49, 26.45], [4.64, 11.78, 26.65], [3.73, 13.86, 26.93], [-0.08, 18.47, 26.97], [1.94, 12.62, 27.18], [3.0, 16.85, 27.73], [6.7, 14.25, 27.78], [3.07, 10.59, 27.81], [1.46, 17.09, 28.2], [3.88, 18.2, 27.96], [0.1, 12.43, 28.36], [3.64, 15.54, 28.53], [1.17, 10.52, 28.9], [5.54, 15.42, 41.4], [7.55, 13.52, 38.68], [5.54, 15.43, 35.89], [7.68, 13.6, 33.0], [5.77, 15.11, 29.74], [5.58, 11.6, 41.4], [7.59, 9.7, 38.68], [5.58, 11.61, 35.89], [7.46, 9.65, 33.38], [5.56, 11.47, 30.86], [5.62, 7.78, 41.4], [7.63, 5.88, 38.68], [5.63, 7.79, 35.89], [7.81, 5.98, 33.07], [4.88, 8.12, 29.86], [5.67, 3.97, 41.4], [7.67, 2.06, 38.68], [5.67, 3.97, 35.89], [7.63, 2.17, 32.72], [6.04, 4.72, 30.04], [5.5, 19.24, 41.4], [7.51, 17.33, 38.68], [5.5, 19.25, 35.89], [7.26, 17.25, 33.07], [5.1, 18.73, 29.98], [1.57, 15.42, 41.4], [3.57, 13.52, 38.68], [1.57, 15.43, 35.89], [3.75, 13.64, 33.24], [1.97, 15.25, 30.17], [1.61, 11.6, 41.4], [3.61, 9.7, 38.68], [1.61, 11.61, 35.89], [3.51, 9.5, 33.25], [1.83, 11.49, 30.97], [1.65, 7.78, 41.4], [3.66, 5.88, 38.68], [1.65, 7.79, 35.89], [3.92, 5.9, 33.25], [0.75, 8.5, 30.03], [1.69, 3.97, 41.4], [3.7, 2.06, 38.68], [1.69, 3.97, 35.89], [3.68, 2.1, 32.52], [2.32, 4.96, 30.3], [1.52, 19.24, 41.4], [3.53, 17.33, 38.68], [1.53, 19.25, 35.89], [3.38, 17.36, 33.11], [1.01, 18.63, 30.25]], "largest_force_eV_per_A": 0.033}, "notes_on_the_results": {"warnings": ["The slab of Y₂SiO₅ carries a field, by which its levels are put 0.15 eV lower at the interface than in its middle. The values are less sure for that.", "Y₂SiO₅'s bare levels, and so the dipole, are those of its partly filled plane, and may be far from a real surface's. So may the line-up, where the crystals hardly bond."]}, "run_times": ["structure search with the learned potential PET-MAD and D3 (306 atoms): 799 s on 16 vCPUs (Intel Xeon).", "r²SCAN+rVV10 potentials and edges of a bulk crystal in our DFT code (32 atoms): 22 s on 16 vCPUs (Intel Xeon).", "HSE06 band edges of a bulk crystal in our DFT code (32 atoms): 7 s on 60 vCPUs (AMD EPYC).", "r²SCAN+rVV10 relaxation of a slab in our DFT code (306 atoms): 5,839 s on 16 vCPUs (AMD EPYC).", "r²SCAN+rVV10 relaxation of a slab in our DFT code, 3 runs (50 to 306 atoms): 29 to 2,132 s each on 16 vCPUs (AMD EPYC, Intel Xeon).", "r²SCAN+rVV10 single point of a slab in our DFT code (306 atoms): 811 s on 60 vCPUs (AMD EPYC).", "r²SCAN+rVV10 single point of a slab in our DFT code, 2 runs (50 to 256 atoms): 20 to 363 s each on 16 vCPUs (AMD EPYC)."]}